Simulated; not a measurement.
{"formula": "InCr5Se8", "space_group": "F-43m", "property": "Bader charges", "method": {"name": "r²SCAN, with Bader's analysis of the density", "program": "our DFT code", "known_error": "In our tests on over 100 crystals, our DFT code's and VASP's mean charges of an element differed by 0.01 e in the median, and by about 0.3 e at most, in perchlorates, where our DFT code's match a calculation with all the electrons."}, "notes": ["Sites are numbered by element in the order of the structure's list, and are given only where an element's atoms differ by 0.05 e or more.", "A Bader charge is not an oxidation state: in a salt it's usually smaller, and in an alloy it also counts how the atoms share the space.", "Our own script averages the atoms' charges, and gives any maximum of the density on a bond between two like atoms of a non-metal or metalloid to those atoms.", "Electrons between the atoms, as in an electride, count as an atom's unless the density has a maximum there.", "The remaining notes are on the crystal's structure and ground state.", "r²SCAN can give a metal moments that are too large, or that the real one lacks, and can choose the wrong order.", "r²SCAN's large moments on Cr made several metals' volumes over 5% too large in our tests."], "caution": "The crystal's structure or ground state is in some doubt; see the notes after the results.", "values": {"mean_charges_e": {"In": 1.15, "Cr": 1.21, "Se": -0.9}, "charges_of_unlike_sites_e": {"Cr1": 1.01, "Cr2": 1.26, "Se1": -0.92, "Se2": -0.87}, "mean_basin_volumes_Å3": {"In": 21.0, "Cr": 12.2, "Se": 28.6}}, "structure": {"cell": {"a": 10.749}, "sites": [["In", "4a", 0, 0, 0], ["Cr", "4c", 0.25, 0.25, 0.25], ["Cr", "16e", 0.6213, 0.6213, 0.6213], ["Se", "16e", 0.3853, 0.3853, 0.3853], ["Se", "16e", 0.8611, 0.8611, 0.8611]], "relaxed_in": "r²SCAN", "starting_structure": "a guess, made by putting other elements into a known structure and scaling its cell"}, "ground_state": {"method": "r²SCAN", "program": "our DFT code", "energy_above_hull_meV_per_atom": 0, "magnetic_order": "ferromagnetic"}, "notes_on_the_results": {"notes": ["The remaining notes are on the crystal's structure and ground state.", "The Cr ions lie on a symmetry axis and, by a rough count from the net moment, may have their d level partly filled, and no run started from a Jahn–Teller distortion that alternates from ion to ion. So r²SCAN could have missed a gap that needs such a distortion, or an order of the orbitals or charges.", "The ground state's bands, in r²SCAN, touch or overlap only slightly, and that functional can close a real gap."]}, "run_times": {"this_property": ["Our DFT code, r²SCAN single point with Bader charges (14 atoms, 7×7×7 k-mesh, spin-polarised): 54 s on 16 vCPUs (Intel Xeon)."]}}